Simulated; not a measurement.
{"series": "Pairs of Fe on a site of Ga with a defect on a site of Ga in wurtzite GaN, at the charge -1", "what_changes": "the partner", "about": "These values are gathered from the members' own records, and the series may have further members that aren't given here. A pair of members is compared in the methods that have both. The methods disagree on it if two put it in opposite orders, each by more than any stated margin, and it's otherwise too close to tell if one is within that margin. Signs are counted likewise. A percentage is null where the mean size is within the margin. Agreement between methods doesn't show that they're right.", "quantities": [{"quantity": "the relaxation volume with the Fermi level tied to the valence band's edge, in Å³", "methods_and_checks": ["Plane-wave PAW DFT, from supercells' stresses, with each method on its own lattice. Against measurements, and as a share of their mean size, HSE06 missed the volumes of 12 dopants in Si, Ge, GaAs and diamond by 20% on average, the pressure shifts of 16 levels in Si, Ge, GaAs and InP by 19%, and the traceless dipoles of 6 defects in Si and diamond by 26%, with every clear sign right. Most of those levels' shifts are largely the band's own. No other host was checked, and so no oxide or nitride."], "members": [{"member": "B on a site of Ga", "HSE06": -10.6, "DD-r²SCAN": -10.0, "r²SCAN": -10.2}, {"member": "Be on a site of Ga", "HSE06": -6.0, "DD-r²SCAN": -5.5, "r²SCAN": -6.2}, {"member": "Ca on a site of Ga", "HSE06": 12.0, "DD-r²SCAN": 12.1, "r²SCAN": 11.7, "HSEsol": 11.5}, {"member": "Cd on a site of Ga", "HSE06": 9.6, "DD-r²SCAN": 9.7, "r²SCAN": 9.3}, {"member": "Li on a site of Ga", "HSE06": 2.1, "DD-r²SCAN": 2.4, "r²SCAN": 0.7}, {"member": "Mg on a site of Ga", "HSE06": 4.0, "DD-r²SCAN": 4.1, "r²SCAN": 3.7}, {"member": "Zn on a site of Ga", "HSE06": 3.0, "DD-r²SCAN": 3.0, "r²SCAN": 2.4}, {"member": "a vacancy of Ga", "HSE06": 3.7, "DD-r²SCAN": 3.6, "r²SCAN": 1.9}], "agreement": {"margin": 0.7, "all methods": {"on_each_member's_sign": {"agree": 7, "disagree": 0, "too_close_to_tell": 1}, "on_each_pair's_order": {"agree": 25, "disagree": 0, "too_close_to_tell": 3}}, "DD-r²SCAN against HSE06": {"on_each_member's_sign": {"agree": 8, "disagree": 0}, "on_each_pair's_order": {"agree": 25, "disagree": 0, "too_close_to_tell": 3}, "mean_difference": 0.2, "mean_absolute_difference_as_percent_of_the_mean_size": 3.5, "mean_absolute_difference_in_changes_between_members_as_percent_of_their_mean_size": 3.3}, "r²SCAN against HSE06": {"on_each_member's_sign": {"agree": 7, "disagree": 0, "too_close_to_tell": 1}, "on_each_pair's_order": {"agree": 26, "disagree": 0, "too_close_to_tell": 2}, "mean_difference": -0.562, "mean_absolute_difference_as_percent_of_the_mean_size": 10.4, "mean_absolute_difference_in_changes_between_members_as_percent_of_their_mean_size": 9.2}}}]}